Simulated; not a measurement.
{"formula": "MgHf2O5", "space_group": "Cmcm", "property": "effective masses", "method": {"name": "r²SCAN without spin–orbit coupling or phonons, as the bare bands' conductivity masses, averaged over each edge's carriers at 300 K", "program": "The DFT code and BoltzTraP2 26.3.1", "known_error": "In our tests against HSE06 with spin–orbit coupling, r²SCAN's mean masses were 8% off for the electrons of 12 semiconductors and 13% off for the holes of nine, which were mostly too light."}, "notes": ["A carrier's mass is the harmonic mean over directions.", "The distance to the next band is the least at one k-point, among the states within 0.1 eV of the edge.", "The remaining notes are on the crystal's structure and ground state.", "The gap in r²SCAN is typically 20 to 30% too narrow, by our tests."], "values": {"electron_mass_mₑ": 0.65, "electron_masses_by_direction_mₑ": {"along a": 0.61, "along b": 0.64, "along c": 0.72}, "electron_density_of_states_mass_mₑ": 0.64, "effective_density_of_conduction_states_at_300_K_per_cm3": 1.3e+19, "conduction_bottom_at": "Γ", "distance_to_the_next_conduction_band_eV": 0.17, "hole_mass_mₑ": 1.3, "hole_masses_by_direction_mₑ": {"along c": 0.49, "along b": 5.0, "along a": 13}, "hole_density_of_states_mass_mₑ": 3.1, "effective_density_of_valence_states_at_300_K_per_cm3": 1.3e+20, "valence_top_at": "Γ", "distance_to_the_next_valence_band_eV": 0.18}, "structure": {"cell": {"a": 3.953, "b": 10.297, "c": 10.407}, "sites": [["Mg", "4c", 0, 0.1854, 0.25], ["Hf", "8f", 0, 0.1369, 0.5684], ["O", "4c", 0, 0.7718, 0.25], ["O", "8f", 0, 0.049, 0.1136], ["O", "8f", 0, 0.3063, 0.0672]], "relaxed_in": "r²SCAN", "starting_structure": "a guess, made by putting other elements into another crystal's structure, and relaxing or resizing it with learned potentials"}, "ground_state": {"method": "r²SCAN", "program": "dft", "energy_above_hull_meV_per_atom": 42, "magnetic_order": "none"}, "run_times": {"this_property": ["r²SCAN single point with band energies, 5 runs (16 atoms, 48 k-points): from 9 s (bands at 66 k-points) to 25 s (bands at 281 k-points) on 16 vCPUs, summing to 86 s.", "BoltzTraP2, band interpolation and Boltzmann transport (16 atoms, 8 bands, 561 irreducible k-points): 9 s on 4 vCPUs (AMD EPYC).", "Together these used 24 vCPU-minutes."]}}